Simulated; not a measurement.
{"series": "The wires of Pt2Al3 (space group P-3m1) along [2-1-10]", "what_changes": "the diameter, and with it the cross-section's shape and any surplus element", "about": "These values are gathered from the members' own records, and the series may have further members that aren't given here. A pair of members is compared in the methods that have both. The methods disagree on it if two put it in opposite orders, each by more than any stated margin, and it's otherwise too close to tell if one is within that margin. Signs are counted likewise. A percentage is null where the mean size is within the margin. Agreement between methods doesn't show that they're right.", "quantities": [{"quantity": "the ballistic conductance per area along [2-1-10], in 1/(fΩ m²)", "methods_and_checks": ["Plane-wave DFT in VASP, for perfect, free-standing cuts through the crystal, relaxed in r²SCAN in their shortest repeat, and scaled to each other method's lattice. PBEsol+SOC has spin–orbit coupling. Sizes are nominal. The ballistic conductance counts the open channels at 300 K, and isn't a resistivity. It hasn't been checked against measurements."], "members": [{"member": "0.49 nm, of Al3Pt2", "note": "An atom moved by 0.9 Å from the ideal cut, so this has partly rebuilt itself, and may no longer have the named faces or the crystal's packing.", "r²SCAN": 1.23, "PBEsol": 1.23, "RPBE": 1.2, "PBEsol+SOC": 1.23}, {"member": "0.58 nm, of Al4Pt3", "note": "It has moments in r²SCAN, unlike the bulk in these runs. r²SCAN tends to overestimate a metal's moments, so they may be too large or spurious. The methods differ by over half on the largest moment, which is part of their spread. In r²SCAN two starts ended in different states of the spins, and this is the lowest that we found.", "r²SCAN": 1.27, "PBEsol": 1.46, "RPBE": 1.42, "PBEsol+SOC": 1.02}, {"member": "0.76 nm, of Al7Pt5", "note": "In r²SCAN the conductance changes by over half within 0.1 eV of the chemical potential, so a small error in the levels would move it much.", "r²SCAN": 0.488, "PBEsol": 0.565, "RPBE": 0.54, "PBEsol+SOC": 0.56}, {"member": "0.98 nm, of Al12Pt8", "note": "An atom moved by 0.6 Å from the ideal cut, so this has partly rebuilt itself, and may no longer have the named faces or the crystal's packing.", "r²SCAN": 0.843, "PBEsol": 0.828, "RPBE": 0.777, "PBEsol+SOC": 0.727}, {"member": "1.18 nm, of Al17Pt12", "note": "An atom moved by 0.6 Å from the ideal cut, so this has partly rebuilt itself, and may no longer have the named faces or the crystal's packing.", "r²SCAN": 0.383, "PBEsol": 0.396, "RPBE": 0.389, "PBEsol+SOC": 0.375}], "agreement": {"margin": 0.01, "all methods": {"on_each_member's_sign": {"agree": 5, "disagree": 0}, "on_each_pair's_order": {"agree": 9, "disagree": 1}}, "PBEsol against r²SCAN": {"on_each_member's_sign": {"agree": 5, "disagree": 0}, "on_each_pair's_order": {"agree": 10, "disagree": 0}, "mean_difference": 0.053, "mean_absolute_difference_as_percent_of_the_mean_size": 7.0, "mean_absolute_difference_in_changes_between_members_as_percent_of_their_mean_size": 19.4}, "RPBE against r²SCAN": {"on_each_member's_sign": {"agree": 5, "disagree": 0}, "on_each_pair's_order": {"agree": 10, "disagree": 0}, "mean_difference": 0.0224, "mean_absolute_difference_as_percent_of_the_mean_size": 7.2, "mean_absolute_difference_in_changes_between_members_as_percent_of_their_mean_size": 20.4}, "PBEsol+SOC against r²SCAN": {"on_each_member's_sign": {"agree": 5, "disagree": 0}, "on_each_pair's_order": {"agree": 9, "disagree": 1}, "mean_difference": -0.0604, "mean_absolute_difference_as_percent_of_the_mean_size": 10.6, "mean_absolute_difference_in_changes_between_members_as_percent_of_their_mean_size": 30.2}}}, {"quantity": "the excess energy over the bulk and any surplus element, for the nominal surface, in J/m²", "methods_and_checks": ["Plane-wave DFT in VASP, for perfect, free-standing cuts through the crystal, relaxed in r²SCAN in their shortest repeat, and scaled to each other method's lattice. PBEsol+SOC has spin–orbit coupling. Sizes are nominal. The ballistic conductance counts the open channels at 300 K, and isn't a resistivity. It hasn't been checked against measurements."], "members": [{"member": "0.49 nm, of Al3Pt2", "note": "An atom moved by 0.9 Å from the ideal cut, so this has partly rebuilt itself, and may no longer have the named faces or the crystal's packing.", "r²SCAN": 1.83, "PBEsol": 1.85, "RPBE": 1.45}, {"member": "0.58 nm, of Al4Pt3", "note": "It has moments in r²SCAN, unlike the bulk in these runs. r²SCAN tends to overestimate a metal's moments, so they may be too large or spurious. The methods differ by over half on the largest moment, which is part of their spread. In r²SCAN two starts ended in different states of the spins, and this is the lowest that we found.", "r²SCAN": 1.83, "PBEsol": 1.87, "RPBE": 1.44}, {"member": "0.76 nm, of Al7Pt5", "note": "In r²SCAN the conductance changes by over half within 0.1 eV of the chemical potential, so a small error in the levels would move it much.", "r²SCAN": 1.99, "PBEsol": 2.03, "RPBE": 1.57}, {"member": "0.98 nm, of Al12Pt8", "note": "An atom moved by 0.6 Å from the ideal cut, so this has partly rebuilt itself, and may no longer have the named faces or the crystal's packing.", "r²SCAN": 1.95, "PBEsol": 1.97, "RPBE": 1.57}, {"member": "1.18 nm, of Al17Pt12", "note": "An atom moved by 0.6 Å from the ideal cut, so this has partly rebuilt itself, and may no longer have the named faces or the crystal's packing.", "r²SCAN": 1.81, "PBEsol": 1.85, "RPBE": 1.45}], "agreement": {"margin": 0.03, "all methods": {"on_each_member's_sign": {"agree": 5, "disagree": 0}, "on_each_pair's_order": {"agree": 6, "disagree": 0, "too_close_to_tell": 4}}, "PBEsol against r²SCAN": {"on_each_member's_sign": {"agree": 5, "disagree": 0}, "on_each_pair's_order": {"agree": 7, "disagree": 0, "too_close_to_tell": 3}, "mean_difference": 0.032, "mean_absolute_difference_as_percent_of_the_mean_size": 1.7, "mean_absolute_difference_in_changes_between_members_as_percent_of_their_mean_size": 12.5}, "RPBE against r²SCAN": {"on_each_member's_sign": {"agree": 5, "disagree": 0}, "on_each_pair's_order": {"agree": 6, "disagree": 0, "too_close_to_tell": 4}, "mean_difference": -0.386, "mean_absolute_difference_as_percent_of_the_mean_size": 20.5, "mean_absolute_difference_in_changes_between_members_as_percent_of_their_mean_size": 27.1}}}]}